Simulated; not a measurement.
{"formula": "NaTlW2O8", "space_group": "P2/c", "property": "band gap", "method": {"name": "HSE06, without phonons or spin–orbit coupling, but for the values that name the coupling", "program": "dft", "known_error": "In our tests on 25 oxides of early transition metals to which it gave 2 to 4 eV, HSE06 missed the measured gap, mostly an edge of absorption, by 0.4 eV on average, and was usually too wide."}, "notes": ["HSE06's band edges were sought on its k-mesh, at points where the ground state's bands lie at or near their edges, and where its own levels pointed to a narrower gap. So a place that symmetry doesn't fix is usually taken from those bands, and is only rough.", "The change that spin–orbit coupling makes to the gap is from HSE06 made self-consistent with it.", "Coordinates of k are in the reciprocal axes of the conventional cell."], "values": {"band_gap_eV": 3.91, "gap_type": "indirect", "valence_top_at": "near k = (0.25, 0.03, −0.26)", "conduction_bottom_at": "near k = (0.5, 0, −0.38)", "least_direct_gap_eV": 3.94, "least_direct_gap_at": "near k = (0.33, 0, −0.33)", "band_gap_with_spin_orbit_eV": 3.91, "least_direct_gap_with_spin_orbit_eV": 3.94}, "structure": {"cell": {"a": 10.223, "b": 5.893, "c": 5.072, "beta": 91.35}, "sites": [["Na", "2e", 0, 0.1794, 0.25], ["Tl", "2f", 0.5, 0.2055, 0.25], ["W", "4g", 0.2494, 0.3212, 0.7603], ["O", "4g", 0.1367, 0.134, 0.6229], ["O", "4g", 0.1631, 0.4047, 0.0652], ["O", "4g", 0.3617, 0.4048, 0.4661], ["O", "4g", 0.3754, 0.124, 0.8917]], "relaxed_in": "r²SCAN", "starting_structure": "a guess, made by putting other elements into another crystal's structure, and relaxing or resizing it with learned potentials"}, "ground_state": {"method": "r²SCAN", "program": "dft", "energy_above_hull_meV_per_atom": 0, "band_gap_eV": 2.91, "band_gap_with_spin_orbit_eV": 2.91, "magnetic_order": "none"}, "notes_on_the_results": {"notes": ["At their nearest, the two edges' k-points lie 0.21 Å⁻¹ apart."]}, "run_times": {"this_property": ["HSE06 single point with band energies, 2 runs (24 atoms): 22 s (18 k-points, bands at 3 k-points) and 68 s (36 k-points, bands at 9 k-points) on 16 vCPUs (Intel Xeon).", "HSE06+SOC single point with band energies (24 atoms, 18 k-points, bands at 3 k-points): 1.8 min on 32 vCPUs (Intel Xeon).", "Together these used 83 vCPU-minutes."]}}